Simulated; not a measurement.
{"property": "nucleation of a metal on a surface: a small cluster, flat against heaped", "metal": "Sn", "atoms": 5, "substrate": "bare TaC(100)", "series": ["Sn clusters on bare TaC(100), by the number of atoms", "Clusters of 5 atoms on bare TaC(100), by the metal", "Clusters of 5 Sn atoms, by the substrate"], "slab": "The slab was cut from the bulk crystal, with 4 atomic layers. The lowest 2 are held at the bulk's places. Its cell has 104 atoms. ", "method": "Plane-wave PAW DFT, with a dipole correction, a 3×3 k-mesh and 0.15 eV of Gaussian smearing, from which the energies are extrapolated to none. r²SCAN+rVV10 (cutoff 450 eV) chose the structures. RPBE (420 eV) and PBEsol (420 eV) relaxed those again wherever they give a value, with no wider search. All are on r²SCAN+rVV10's lattice. In the DFT code each final energy had a search for lower electronic states with collinear spins, which doesn't try every magnetic order. There is no spin–orbit, zero-point or thermal term, and no vibrations were calculated. The free atom is in each method's lowest state, which needn't be the real atom's.", "search": "The learned potentials PET-MAD-S v1.6.0 and PET-OMat-S v1.0.0 (with D3) and a third one relaxed 470 random, grown and altered starts, and any that split or came within 4.3 Å of its periodic image was dropped. r²SCAN+rVV10 at 450 eV on a 2×2 k-mesh shifted off Γ began to relax 23 of their low structures, and went on with 8, of which 4 had the full settings. A potential also chose some of the relaxations' steps, but every structure here ends on DFT's own forces (at most 0.06 eV/Å, or 0.08 in the other relaxed methods).", "definitions": "A cluster is heaped if an atom sits on top of others, or stands over 1.2 Å above one and clearly further from the slab, so an upright one counts. Any other is called flat, and can be tilted, puckered or even three-dimensional. Either may be a saddle. One under which a bond of the slab has parted counts apart, as reacted. Reactions, alloying and defects weren't searched for. But for their difference, the energies are of the lower of flat and heaped, and a positive binding is a gain.", "known_errors": "This method missed our own marks against measurements. In r²SCAN+rVV10, dimers' binding on metals had a median error of 47% (0.09 eV; always guessing the measured median gives 34%), too strong in 6 of 14, with the right sign in 10 of 11 changes over 0.1 eV. Lone atoms' binding, nearly all on metals, had a median error of 26% (0.53 eV; always guessing the measured median gives 15%), too strong in 21 of 26, with the right sign in 48 of 62 changes over 0.1 eV. Whether the flat cluster of six is the lower gave the observed wetting in 50 of 59 pairs, and wrongly said 'wets' in 9 and 'does not wet' in 0, while guessing that metals alone are wetted gets 50. No nitride, silica or passivated face was among these. A search of twice the effort from another seed, on 25 random pairs of this sort, ended over 0.1 eV lower for 8 of 129 structures and as much higher for 1 (by at most 1.2 eV, or 11% of that one's binding against free atoms). It found 6 forms that the first hadn't, and missed 3. With a denser mesh (and a metal one layer thicker) or a wider sheet, the binding per atom of 12 clusters of four against free atoms moved by at most 0.09 eV (2%). Heaped less flat moved by at most 0.11 eV (10% of its mean size), but for one case whose new search missed the lowest heap, by 2.0 eV.", "doubts": ["Some of these results are doubtful; see the notes after them."], "energies_eV": {"heaped less flat, for the whole cluster (positive if flat is lower)": {"r²SCAN+rVV10": 0.63, "RPBE": 0.58, "PBEsol": 0.75}, "binding per atom, against lone adatoms": {"r²SCAN+rVV10": -0.01, "RPBE": 0.04, "PBEsol": 0.07}, "binding of the last atom, against a lone adatom": {"r²SCAN+rVV10": -0.02, "RPBE": 0.03, "PBEsol": 0.06}, "binding per atom, against free atoms": {"r²SCAN+rVV10": 3.69, "RPBE": 2.9, "PBEsol": 3.86}, "binding against two clusters, of 3 and 2 atoms": {"r²SCAN+rVV10": -0.17, "RPBE": -0.11, "PBEsol": -0.04}}, "agreement_on_the_sign": {"heaped less flat, for the whole cluster (positive if flat is lower)": "all 3 methods agree", "binding per atom, against lone adatoms": "too close to tell, as a value is within 0.04 eV of zero"}, "structures_in_r²SCAN+rVV10": {"surface_cell_ang": [[11.35, 0.0], [0.0, 11.35]], "flat": {"shape": "planar", "raised_atoms": 0, "distances_between_neighbours_ang": [3.2, 3.21, 3.21, 3.25, 3.34], "each_atom's_nearest_in_the_slab_ang": ["C 2.32", "C 2.29", "C 2.29", "C 2.26", "C 2.25"], "heights_over_the_clean_slab's_highest_atom_but_H_ang": [2.29, 2.25, 2.21, 2.17, 2.16], "largest_move_of_a_slab_atom_but_H_ang": 0.11, "bader_charge_e": 0.83, "atoms'_Hirshfeld_moments_muB": [0.0, 0.0, 0.0, 0.0, 0.0], "moment_of_the_cell_muB": 0.0, "work_function_eV": 3.98, "binding_within_the_cluster_lifted_off_and_frozen_eV": 8.05, "binding_of_that_frozen_cluster_to_the_slab_eV": 10.38, "distance_to_its_periodic_image_ang": 4.3, "atoms_from_its_middle_ang": ["Sn 1.27 0.66 0.08", "Sn -3.20 -0.13 0.03", "Sn -0.54 -1.99 -0.01", "Sn -1.47 2.57 -0.04", "Sn 3.93 -1.10 -0.05"], "nearest_slab_atoms_ang": ["C 3.84 -1.03 -2.30", "C -1.39 2.46 -2.30", "C -0.53 -1.91 -2.29", "C -3.14 -0.15 -2.26", "C 1.23 0.72 -2.24", "Ta 6.03 -0.59 -2.33", "Ta -1.85 4.69 -2.36", "Ta 4.30 -3.27 -2.36", "Ta -3.65 2.09 -2.35", "Ta 1.69 -1.53 -2.32", "Ta -0.07 -4.13 -2.37", "Ta -0.97 0.28 -2.29", "Ta -2.75 -2.42 -2.36", "Ta 3.45 1.21 -2.34", "Ta 0.83 2.97 -2.36"]}, "heaped": {"shape": "three-dimensional", "raised_atoms": 1, "distances_between_neighbours_ang": [2.87, 2.89, 2.9, 3.07], "each_atom's_nearest_in_the_slab_ang": ["Ta 3.54", "C 2.28", "C 2.33", "C 2.28", "C 2.26"], "heights_over_the_clean_slab's_highest_atom_but_H_ang": [3.48, 2.14, 2.24, 2.14, 2.15], "largest_move_of_a_slab_atom_but_H_ang": 0.15, "bader_charge_e": 0.37, "atoms'_Hirshfeld_moments_muB": [0.0, 0.0, 0.0, 0.0, 0.0], "moment_of_the_cell_muB": 0.0, "work_function_eV": 4.05, "binding_within_the_cluster_lifted_off_and_frozen_eV": 8.56, "binding_of_that_frozen_cluster_to_the_slab_eV": 9.24, "distance_to_its_periodic_image_ang": 6.5, "atoms_from_its_middle_ang": ["Sn 0.21 1.29 1.05", "Sn 2.61 2.21 -0.29", "Sn 0.81 -1.23 -0.19", "Sn -2.36 1.22 -0.29", "Sn -1.27 -3.48 -0.28"], "nearest_slab_atoms_ang": ["C -1.11 -3.34 -2.53", "C 2.36 1.87 -2.53", "C -1.98 1.02 -2.53", "C 0.61 -0.72 -2.46", "Ta 1.13 -2.98 -2.55", "Ta -4.23 0.56 -2.59", "Ta 4.61 2.34 -2.59", "Ta 1.95 4.13 -2.57", "Ta -2.46 3.25 -2.58", "Ta -3.36 -3.80 -2.58", "Ta -0.68 -5.57 -2.57", "Ta -1.61 -1.18 -2.51", "Ta 2.87 -0.32 -2.57", "Ta 0.18 1.53 -2.49"]}}, "lone_adatom": {"binding_against_the_free_atom_eV": {"r²SCAN+rVV10": 3.69, "RPBE": 2.86, "PBEsol": 3.79}, "in_r²SCAN+rVV10": {"each_atom's_nearest_in_the_slab_ang": ["C 2.21"], "heights_over_the_clean_slab's_highest_atom_but_H_ang": [2.08], "largest_move_of_a_slab_atom_but_H_ang": 0.13, "bader_charge_e": 0.0, "atoms'_Hirshfeld_moments_muB": [0.0], "moment_of_the_cell_muB": 0.0, "work_function_eV": 3.93}}, "free_atom's_unpaired_electrons": {"r²SCAN+rVV10": 2.0, "RPBE": 2.0, "PBEsol": 2.0}, "clean_slab_in_r²SCAN+rVV10": {"work_function_eV": 3.57}, "other_runs": "Those of the lone adatom, the clean slab and the other references are in this pair's record of two atoms, and each smaller cluster's in its own.", "notes_on_the_results": {"doubts": ["With 5 Sn a learned potential gave a lower structure that came too near its periodic image, such as an endless chain, so a larger cell may hold a lower and longer shape.", "The program questioned the state or energy of the free atom in PBEsol (fractionally_occupied_shell)."]}, "run_times": ["relaxations with a learned potential, and not DFT, 5 runs (109 atoms): 1 to 24 s each on one shared H100.", "search for a cluster's structures on the learned potential PET-MAD-S v1.6.0 (109 atoms): 358 s on 8 vCPUs (Intel Xeon).", "search for a cluster's structures on the learned potential PET-OMat-S v1.0.0 (109 atoms): 254 s on 8 vCPUs (Intel Xeon).", "r²SCAN+rVV10 points of a first look at a cluster, in the DFT code, 9 runs (109 atoms): 11 to 19 s each on one H100.", "r²SCAN+rVV10 points of a first look at a cluster (first steps chosen on PET-MAD-S v1.6.0, corrected to them), in the DFT code, 5 runs (109 atoms): 20 to 27 s each on one H100.", "r²SCAN+rVV10 points of a first look at a cluster (first steps chosen on PET-OMat-S v1.0.0, corrected to them), in the DFT code, 9 runs (109 atoms): 17 to 36 s each on one H100.", "r²SCAN+rVV10 points that relax a cluster (first steps chosen on PET-MAD-S v1.6.0, corrected to them), in the DFT code, 3 runs (109 atoms): 22 to 30 s each on one H100.", "r²SCAN+rVV10 points that relax a cluster, with the search for lower states (first steps chosen on PET-MAD-S v1.6.0, corrected to them), in the DFT code (109 atoms): 56 s on one H100.", "r²SCAN+rVV10 points that relax a cluster, with the search for lower states (first steps chosen on PET-OMat-S v1.0.0, corrected to them), in the DFT code (109 atoms): 56 s on one H100.", "r²SCAN+rVV10 points that relax a cluster, with the search for lower states, in the DFT code, 2 runs (109 atoms): 50 to 54 s each on one H100.", "RPBE points that relax a cluster, with the search for lower states (first steps chosen on PET-MAD-S v1.6.0, corrected to them), in the DFT code (109 atoms): 45 s on one H100.", "PBEsol points that relax a cluster, with the search for lower states (first steps chosen on PET-MAD-S v1.6.0, corrected to them), in the DFT code (109 atoms): 40 s on one H100.", "r²SCAN+rVV10 single points of a cluster lifted off its slab, with the search for lower states, in the DFT code, 2 runs (5 atoms): 12 to 15 s each on one H100.", "RPBE points that relax a cluster, with the search for lower states, in the DFT code (109 atoms): 35 s on one H100.", "PBEsol points that relax a cluster, with the search for lower states, in the DFT code (109 atoms): 32 s on one H100."]}